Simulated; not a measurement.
{"formula": "Sr2Pd9Al16", "space_group": "Immm", "property": "orbital make-up of the electronic states", "method": {"name": "r²SCAN, with Löwdin's projections of the states", "program": "our DFT code", "known_error": "In our tests on 61 crystals, our DFT code and VASP agreed within 0.05 eV on a centre and 1 point on a share nine times in ten, but another choice of orbitals often changes a share by 10 to 60% of itself, and typically moves a centre by 0.1 eV, or by 0.3 for an early metal's d and 0.7 for a metal's p."}, "notes": ["Our DFT code projects the states on free atoms' orbitals, made orthogonal by Löwdin's method, and our own script averages over energy, so counts and shares are approximate.", "A shell's centre is the mean energy of the middle 80% of its filled states, over all its element's atoms, and its marks are the means around their 10% and 90% points. Its count includes its share of the bonds, so a formally empty shell has one too.", "Energies are from the Fermi level, and states are counted down to −12 eV, or −17 for Al 3p. A shell may have gaps between its marks, so its centre is a mean and needn't be a level. Weight in a distant band can pull a mark far out, and the centre too.", "Densities of states are of both spins, and are converged to about 5%, except beside narrow peaks and in dips. Those at the Fermi level are averaged over about 0.1 eV, so beside a steep edge they take in its tail.", "The rest of the states lies in shells that aren't named, such as most elements' outer s, or in no orbital, as between the atoms. Most metals' empty p shells aren't projected on, so their neighbours' counts and shares take in part of that weight.", "The empty d shell of Sr is projected on for the shares, and not for the counts.", "The d shell of Sr is wide enough to take in part of the neighbours' states, so its weight at the Fermi level can be too high."], "values": {"filled_shells": {"Pd 4d": {"electrons_per_atom": 9.3, "centre_eV": -4.19, "lower_mark_eV": -5.7, "upper_mark_eV": -2.7}, "Al 3p": {"electrons_per_atom": 2.2, "centre_eV": -3.59, "lower_mark_eV": -7.6, "upper_mark_eV": -0.6}}, "states_at_the_fermi_level_per_eV_per_atom": 0.3, "mean_states_per_eV_per_atom_in_ranges_from_the_fermi_level": {"−1.5 to 0 eV": 0.37, "−0.3 to 0 eV": 0.31, "0 to 0.3 eV": 0.29, "0 to 1.5 eV": 0.25}, "shares_at_the_fermi_level_percent": {"Al 3p": 53, "Pd 4d": 17, "Sr 4d": 13, "the rest": 17}, "states_at_the_fermi_level_per_eV_per_atom_of_its_element": {"Sr 4d": 0.5, "Pd 4d": 0.15, "Al 3p": 0.27}}, "structure": {"cell": {"a": 4.207, "b": 11.772, "c": 18.516}, "sites": [["Sr", "4i", 0, 0, 0.2304], ["Pd", "2a", 0, 0, 0], ["Pd", "4h", 0, 0.2647, 0.5], ["Pd", "4j", 0.5, 0, 0.3796], ["Pd", "8l", 0, 0.3123, 0.3417], ["Al", "4g", 0, 0.3821, 0], ["Al", "4j", 0.5, 0, 0.0833], ["Al", "8l", 0, 0.1197, 0.3959], ["Al", "8l", 0, 0.1722, 0.0804], ["Al", "8l", 0, 0.3029, 0.204]], "relaxed_in": "r²SCAN", "starting_structure": "a guess, made by putting other elements into another crystal's structure, and relaxing or resizing it with learned potentials"}, "ground_state": {"method": "r²SCAN", "program": "our DFT code", "energy_above_hull_meV_per_atom": 3, "magnetic_order": "none"}, "notes_on_the_results": {"notes": ["Within 1.5 eV of the Fermi level the density of states, per eV and atom and averaged over about 0.1 eV, is highest (0.44) at the lower end of that range. Within 1.5 eV of the Fermi level it is lowest (0.15) at the upper end of that range."]}, "run_times": {"this_property": ["Our DFT code, r²SCAN single point with density of states, 2 runs (27 atoms, 9×9×9 k-mesh, 17×17×17 k-mesh for the density of states): 4.9 to 5.8 min each on 16 vCPUs (AMD EPYC).", "Of these, the runs added for the analysis of the shells (methods run: r²SCAN) used 79 vCPU-minutes.", "Of these, the runs added for the analysis of the Fermi level (methods run: r²SCAN) used 93 vCPU-minutes.", "A calculation may also rest on runs that weren't added for it."]}}